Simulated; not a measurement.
{"material": "P2₁/c LaVO₄(010) on P-6m2 InSe(0001)", "family": "junctions of semiconductors and insulators", "design": {"substrate": "InSe P-6m2", "film": "LaVO4", "fit": 1}, "method": "One abrupt interface between two stoichiometric slabs in vacuum, at 0 K, with the film strained to the substrate. Indices are on the axes of each space group's standard setting. Each crystal was relaxed beforehand in r²SCAN+rVV10 in VASP. The learned potential PET-MAD ranked its faces and endings, and with D3 chose the arrangement, and but for magnetic metals and some other magnets set the film's thinning and inner displacements and each slab's far face, which DFT holds as they are. r²SCAN+rVV10 in our DFT code (PAW, 480 eV, dipole correction) relaxed up to 6 Å on each side of the interface, and the same atoms of each slab alone, for up to three pairs of endings. The values are those of the pair with the highest work of separation less the cost of its two cuts, which is the potential's less what the bare slabs gain in DFT. Band edges are those of the unstrained bulk crystals in HSE06, plus any spin–orbit shift from r²SCAN in VASP, lined up by the atoms' potentials in each slab's middle, and followed to the interface along any field there.", "check_against_measurements": {"summary": "The valence offsets were compared with published measurements on 103 pairs, whatever face was measured, and the conduction offsets on 40, many of them derived from measured gaps. They were 0.91 and 0.93 eV off (root mean square). Half of the valence offsets were within 0.38 eV, but 19 missed by over 1 eV, and the worst by 3.9 eV. Sorted afterwards, those with a face that is said to be made neutral by a partly filled plane, or with a warning of a field, did no better than predicting no change, and those with a gap of over 6 eV were about 1.2 eV off. The work and the dipole are unchecked. About a fifth of the library was added after this comparison: most of its magnets, ordered alloys and semimetals, every crystal of over 24 atoms, and those with Pr, Nd or a noble gas.", "properties": {"valence offset": {"bar": "missed, with a mean error in a change of 0.92 eV, against a bar of 0.35 and 1.76 for predicting no change", "least_change_taken_as_resolved": "0.95 eV"}, "conduction offset": {"bar": "missed, with a mean error in a change of 0.70 eV, against a bar of 0.35 and 1.42 for predicting no change", "least_change_taken_as_resolved": "0.95 eV"}}}, "warnings": ["Nothing tests how far the two crystals would react in time, or whether this interface could be grown. Other faces, endings or oxygen contents can give very different values."], "caution": "Some of these results are doubtful; see the notes after them.", "substrate": {"formula": "InSe", "space_group": "P-6m2", "lattice_lengths_A": [4.026, 4.026, 16.891], "face": "(0001)", "cells_in_the_ending": 1, "outer_planes_before_relaxing": "Se, In at 1.3 Å", "on_the_relaxed_bare_face": "each element's outermost atom lies at a depth of 0.0 Å for Se and 1.3 Å for In", "hse06_gap_eV": 1.1, "r2scan_rvv10_gap_without_spin_orbit_coupling_eV": 0.79, "spin_orbit_coupling_included": true, "bare_ionisation_energy_eV": 5.66, "bare_electron_affinity_eV": 4.56}, "film": {"formula": "LaVO4", "space_group": "P2_1/c", "lattice_lengths_A": [6.707, 7.258, 8.361], "face": "(010)", "cells_in_the_ending": 1, "outer_planes_before_relaxing": "O, O at 0.8 Å, LaVO at 1.2 Å, O at 1.6 Å (the cut goes through a plane of O₂, and leaves it partly filled, with O)", "on_the_relaxed_bare_face": "each element's outermost atom lies at a depth of 0.0 Å for O, 0.9 Å for V and 0.9 Å for La", "note": "The lattice lengths are the unstrained crystal's, and the bare levels the strained film's.", "hse06_gap_eV": 5.12, "r2scan_rvv10_gap_without_spin_orbit_coupling_eV": 3.9, "spin_orbit_coupling_included": true, "bare_ionisation_energy_eV": 8.19, "bare_electron_affinity_eV": 3.07}, "fit": "2 cells of LaVO₄(010) on 7 of InSe(0001), with [100] along [1-100], in 98.3 Å² and 232 atoms; the film is strained by +5.0% and +2.9% in the plane and −2.1% along its normal", "values": {"valence_offset_eV": -2.38, "conduction_offset_eV": 1.64, "work_of_separation_J_per_m2": 0.27, "shortest_distance_across_A": 3.06, "interface_dipole_eV": 0.15, "alignment": "straddling (type I), with the lower conduction edge in InSe and the higher valence edge in InSe"}, "standard_errors": {}, "definitions": {"valence_offset_eV": "The film's valence edge less the substrate's.", "conduction_offset_eV": "The film's conduction edge less the substrate's.", "work_of_separation_J_per_m2": "The energy to part the interface into two relaxed slabs, with the film still strained.", "shortest_distance_across_A": "The shortest distance between an atom of the substrate and one of the film.", "interface_dipole_eV": "How far joining raises the film's levels against the substrate's, from where a common vacuum level puts them."}, "search": ["the learned potential PET-MAD, with D3's dispersion, relaxed 32 placings, and has a work of separation of 0.26 J/m² for this one", "InSe ends, before relaxing and in one cell of its face, in Se, In at 1.3 Å", "LaVO₄ ends, before relaxing and in one cell of its face, in O, O at 0.8 Å, LaVO at 1.2 Å, O at 1.6 Å (the cut goes through a plane of O₂, and leaves it partly filled, with O)"], "other_endings": [], "bonding": "shortest distance across 3.06 Å (O–Se, the film's atom first); contacts within 1.17 times their covalent radii and 0.7 Å of both atoms' shortest: La–Se 2.0 per nm² at 3.35–3.53 Å", "structure": {"cell_A": [[0.0, 6.973, 0.0], [-14.091, -3.487, 0.0], [0.0, 0.0, 64.0]], "symbols": "Se In In Se Se In In Se Se In In Se Se In In Se Se In In Se Se In In Se Se In In Se Se In In Se Se In In Se Se In In Se Se In In Se Se In In Se Se In In Se Se In In Se Se In In Se Se In In Se Se In In Se Se In In Se Se In In Se Se In In Se Se In In Se Se In In Se Se In In Se Se In In Se Se In In Se Se In In Se Se In In Se Se In In Se O O O La V O O V La O O O O O O La V O O V La O O O O O O La V O O V La O O O O O O La V O O V La O O O O O O La V O O V La O O O O O O La V O O V La O O O O O O La V O O V La O O O O O O La V O O V La O O O O O O La V O O V La O O O O O O La V O O V La O O O", "substrate_atoms": 112, "positions_from_the_learned_potential_A": [[-12.07, 0.01, 6.86], [-12.07, 2.33, 8.13], [-12.08, 2.32, 10.92], [-12.08, -0.0, 12.19], [-10.06, 1.16, 15.31], [-12.08, -0.0, 16.58], [-12.08, -0.0, 19.37], [-10.06, 1.16, 20.63], [-12.08, -0.0, 23.75], [-12.08, 2.32, 25.02], [-12.08, 2.32, 27.81], [-12.08, -0.0, 29.08], [-10.06, 1.16, 32.2], [-12.08, 0.0, 33.47], [-12.08, 0.06, 36.27], [-10.02, 1.16, 37.5], [-8.05, 0.01, 6.86], [-8.05, 2.33, 8.13], [-8.05, 2.32, 10.92], [-8.05, 0.0, 12.19], [-6.04, 1.16, 15.31], [-8.05, 0.0, 16.58], [-8.05, 0.0, 19.37], [-6.04, 1.16, 20.63], [-8.05, 0.0, 23.75], [-8.05, 2.32, 25.02], [-8.05, 2.32, 27.81], [-8.05, 0.0, 29.08], [-6.04, 1.16, 32.2], [-8.05, -0.01, 33.46], [-8.07, -0.08, 36.24], [-6.05, 1.09, 37.47], [-10.06, 3.49, 6.86], [-10.06, -1.16, 8.13], [-10.06, -1.16, 10.92], [-10.06, 3.49, 12.19], [-8.05, 4.65, 15.31], [-10.06, 3.49, 16.58], [-10.06, 3.49, 19.37], [-8.05, 4.65, 20.63], [-10.06, 3.49, 23.75], [-10.06, -1.16, 25.02], [-10.06, -1.16, 27.81], [-10.06, 3.49, 29.08], [-8.05, 4.65, 32.2], [-10.07, 3.49, 33.45], [-9.99, 3.47, 36.24], [-8.06, 4.62, 37.6], [-4.02, 0.01, 6.86], [-4.02, 2.33, 8.13], [-4.03, 2.32, 10.92], [-4.03, 0.0, 12.19], [-2.01, 1.16, 15.31], [-4.03, 0.0, 16.58], [-4.03, 0.0, 19.37], [-2.01, 1.16, 20.63], [-4.03, 0.0, 23.75], [-4.03, 2.32, 25.02], [-4.03, 2.32, 27.81], [-4.03, 0.0, 29.08], [-2.01, 1.16, 32.2], [-4.02, 0.0, 33.44], [-3.99, 0.01, 36.21], [-2.03, 1.17, 37.56], [-6.03, 3.49, 6.86], [-6.03, -1.16, 8.13], [-6.04, -1.16, 10.92], [-6.04, 3.49, 12.19], [-4.03, 4.65, 15.31], [-6.04, 3.49, 16.58], [-6.04, 3.49, 19.37], [-4.03, 4.65, 20.63], [-6.04, 3.49, 23.75], [-6.04, -1.16, 25.02], [-6.04, -1.16, 27.81], [-6.04, 3.49, 29.08], [-4.03, 4.65, 32.2], [-6.04, 3.49, 33.49], [-6.05, 3.49, 36.31], [-4.0, 4.68, 37.48], [-14.09, -3.48, 6.86], [-14.09, -1.16, 8.13], [-14.09, -1.16, 10.92], [0.0, 0.0, 12.19], [-12.08, -2.32, 15.31], [0.0, 0.0, 16.58], [0.0, 0.0, 19.37], [-12.08, -2.32, 20.63], [0.0, 0.0, 23.75], [-14.09, -1.16, 25.02], [-14.09, -1.16, 27.81], [0.0, 0.0, 29.08], [-12.08, -2.32, 32.2], [-14.09, 3.49, 33.48], [-0.05, 6.95, 36.29], [-12.05, -2.31, 37.45], [-2.01, 3.49, 6.86], [-2.01, 5.82, 8.13], [-2.01, 5.81, 10.92], [-2.01, 3.49, 12.19], [0.0, 4.65, 15.31], [-2.01, 3.49, 16.58], [-2.01, 3.49, 19.37], [0.0, 4.65, 20.63], [-2.01, 3.49, 23.75], [-2.01, 5.81, 25.02], [-2.01, 5.81, 27.81], [-2.01, 3.49, 29.08], [0.0, 4.65, 32.2], [-2.01, 3.49, 33.46], [-2.0, 3.47, 36.25], [-0.03, 4.64, 37.55], [-1.26, -0.25, 57.14], [-2.49, 2.41, 56.89], [-12.93, 1.18, 56.03], [-1.41, 4.56, 56.18], [-1.48, 1.22, 56.26], [-0.08, 2.2, 55.94], [-10.89, 3.25, 55.58], [-12.16, 2.25, 54.97], [-11.99, -1.24, 54.83], [-2.24, 0.67, 54.8], [-13.27, 3.44, 54.44], [-1.26, 4.73, 53.84], [-11.68, 1.13, 53.72], [-13.72, -1.06, 53.12], [-10.85, -1.66, 52.7], [-1.0, 0.18, 52.78], [-0.85, 3.53, 52.65], [-2.1, 2.48, 52.23], [-12.76, 3.45, 51.74], [-11.41, -2.57, 51.36], [-11.57, 1.02, 51.29], [-0.24, 4.43, 51.34], [-10.28, 3.19, 50.95], [-1.34, 0.2, 50.33], [-11.7, -1.35, 50.15], [-2.75, 2.63, 49.52], [-12.78, 1.39, 49.14], [-1.46, 4.8, 49.19], [-1.61, 1.42, 49.11], [-0.27, 2.38, 48.73], [-10.85, 3.26, 48.2], [-12.18, 2.29, 47.81], [-12.03, -1.3, 47.74], [-2.22, 0.52, 47.78], [-13.32, 3.5, 47.4], [-1.13, 4.74, 46.77], [-11.89, 1.08, 46.6], [-13.81, -1.17, 45.98], [-10.81, -1.67, 45.59], [-1.0, 0.15, 45.63], [-0.85, 3.53, 45.56], [-2.18, 2.53, 45.26], [-12.65, 3.32, 44.71], [-11.4, -2.61, 44.28], [-11.51, 0.97, 44.2], [-0.33, 4.44, 44.21], [-10.17, 3.28, 43.81], [-1.08, 0.28, 43.18], [-11.82, -1.42, 43.09], [-2.66, 2.62, 42.51], [-12.75, 1.48, 42.26], [-1.4, 4.93, 42.08], [-1.58, 1.42, 41.94], [-0.32, 2.38, 41.28], [-10.71, 3.08, 40.95], [-12.09, 2.03, 40.77], [-12.02, -1.63, 40.72], [-2.39, 0.36, 40.89], [-13.25, 3.13, 40.23], [-11.92, 0.58, 39.87], [-8.31, -1.99, 57.14], [-9.54, 0.67, 56.89], [-5.89, 2.93, 56.03], [-8.46, 2.81, 56.18], [-8.52, -0.53, 56.26], [-7.13, 0.46, 55.94], [-3.84, 5.0, 55.58], [-5.12, 4.0, 54.97], [-4.94, 0.5, 54.83], [-9.29, -1.07, 54.8], [-6.23, 5.18, 54.44], [-8.3, 2.99, 53.84], [-4.63, 2.88, 53.72], [-6.68, 0.68, 53.12], [-3.8, 0.09, 52.7], [-8.05, -1.57, 52.78], [-7.89, 1.78, 52.65], [-9.15, 0.73, 52.23], [-5.71, 5.19, 51.74], [-4.37, -0.82, 51.36], [-4.53, 2.77, 51.29], [-7.29, 2.69, 51.34], [-3.24, 4.93, 50.95], [-8.38, -1.54, 50.33], [-4.65, 0.39, 50.15], [-9.8, 0.89, 49.52], [-5.74, 3.13, 49.14], [-8.51, 3.06, 49.19], [-8.66, -0.32, 49.11], [-7.32, 0.64, 48.73], [-3.8, 5.0, 48.2], [-5.13, 4.03, 47.81], [-4.99, 0.44, 47.74], [-9.26, -1.22, 47.78], [-6.28, 5.24, 47.4], [-8.18, 3.0, 46.77], [-4.85, 2.82, 46.6], [-6.76, 0.58, 45.98], [-3.77, 0.07, 45.59], [-8.05, -1.59, 45.63], [-7.89, 1.79, 45.56], [-9.22, 0.78, 45.26], [-5.61, 5.08, 44.68], [-4.36, -0.84, 44.27], [-4.48, 2.78, 44.17], [-7.37, 2.69, 44.21], [-3.12, 5.05, 43.83], [-8.15, -1.48, 43.17], [-4.76, 0.37, 43.08], [-9.72, 0.84, 42.5], [-5.75, 3.25, 42.18], [-8.48, 3.14, 42.07], [-8.64, -0.35, 41.93], [-7.38, 0.65, 41.29], [-3.64, 4.92, 41.07], [-4.99, 3.87, 40.75], [-4.94, 0.22, 40.71], [-9.43, -1.41, 40.87], [-6.07, 5.02, 40.14], [-4.67, 2.46, 39.85]], "relaxed_positions_A": [[-12.07, 0.01, 6.86], [-12.07, 2.33, 8.13], [-12.08, 2.32, 10.92], [-12.08, 0.0, 12.19], [-10.06, 1.16, 15.31], [-12.08, 0.0, 16.58], [-12.08, 0.0, 19.37], [-10.06, 1.16, 20.63], [-12.08, 0.0, 23.75], [-12.08, 2.32, 25.02], [-12.08, 2.32, 27.81], [-12.08, 0.0, 29.08], [-10.06, 1.16, 32.2], [-12.08, 0.01, 33.48], [-12.06, 0.07, 36.27], [-10.0, 1.17, 37.51], [-8.05, 0.01, 6.86], [-8.05, 2.33, 8.13], [-8.05, 2.32, 10.92], [-8.05, 0.0, 12.19], [-6.04, 1.16, 15.31], [-8.05, 0.0, 16.58], [-8.05, 0.0, 19.37], [-6.04, 1.16, 20.63], [-8.05, 0.0, 23.75], [-8.05, 2.32, 25.02], [-8.05, 2.32, 27.81], [-8.05, 0.0, 29.08], [-6.04, 1.16, 32.2], [-8.05, -0.01, 33.45], [-8.06, -0.06, 36.22], [-6.04, 1.1, 37.47], [-10.06, 3.49, 6.86], [-10.06, -1.16, 8.13], [-10.06, -1.16, 10.92], [-10.06, 3.49, 12.19], [-8.05, 4.65, 15.31], [-10.06, 3.49, 16.58], [-10.06, 3.49, 19.37], [-8.05, 4.65, 20.63], [-10.06, 3.49, 23.75], [-10.06, -1.16, 25.02], [-10.06, -1.16, 27.81], [-10.06, 3.49, 29.08], [-8.05, 4.65, 32.2], [-10.07, 3.49, 33.45], [-9.98, 3.47, 36.22], [-8.05, 4.63, 37.57], [-4.02, 0.01, 6.86], [-4.02, 2.33, 8.13], [-4.03, 2.32, 10.92], [-4.03, 0.0, 12.19], [-2.01, 1.16, 15.31], [-4.03, 0.0, 16.58], [-4.03, 0.0, 19.37], [-2.01, 1.16, 20.63], [-4.03, 0.0, 23.75], [-4.03, 2.32, 25.02], [-4.03, 2.32, 27.81], [-4.03, 0.0, 29.08], [-2.01, 1.16, 32.2], [-4.02, 0.0, 33.44], [-3.98, 0.01, 36.2], [-2.02, 1.18, 37.56], [-6.03, 3.49, 6.86], [-6.03, -1.16, 8.13], [-6.04, -1.16, 10.92], [-6.04, 3.49, 12.19], [-4.03, 4.65, 15.31], [-6.04, 3.49, 16.58], [-6.04, 3.49, 19.37], [-4.03, 4.65, 20.63], [-6.04, 3.49, 23.75], [-6.04, -1.16, 25.02], [-6.04, -1.16, 27.81], [-6.04, 3.49, 29.08], [-4.03, 4.65, 32.2], [-6.04, 3.48, 33.49], [-6.03, 3.5, 36.31], [-3.98, 4.68, 37.48], [-14.09, -3.48, 6.86], [-14.09, -1.16, 8.13], [-14.09, -1.16, 10.92], [0.0, 0.0, 12.19], [-12.08, -2.32, 15.31], [0.0, 0.0, 16.58], [0.0, 0.0, 19.37], [-12.08, -2.32, 20.63], [0.0, 0.0, 23.75], [-14.09, -1.16, 25.02], [-14.09, -1.16, 27.81], [0.0, 0.0, 29.08], [-12.08, -2.32, 32.2], [-14.09, 3.49, 33.48], [-0.05, 6.97, 36.28], [-12.04, -2.31, 37.44], [-2.01, 3.49, 6.86], [-2.01, 5.82, 8.13], [-2.01, 5.81, 10.92], [-2.01, 3.49, 12.19], [0.0, 4.65, 15.31], [-2.01, 3.49, 16.58], [-2.01, 3.49, 19.37], [0.0, 4.65, 20.63], [-2.01, 3.49, 23.75], [-2.01, 5.81, 25.02], [-2.01, 5.81, 27.81], [-2.01, 3.49, 29.08], [0.0, 4.65, 32.2], [-2.01, 3.48, 33.46], [-1.99, 3.47, 36.23], [-0.02, 4.64, 37.54], [-1.28, -0.26, 57.15], [-2.51, 2.4, 56.9], [-12.95, 1.17, 56.04], [-1.43, 4.54, 56.19], [-1.49, 1.21, 56.27], [-0.1, 2.19, 55.95], [-10.91, 3.24, 55.59], [-12.18, 2.24, 54.98], [-12.0, -1.26, 54.84], [-2.26, 0.66, 54.81], [-13.29, 3.42, 54.44], [-1.27, 4.72, 53.84], [-11.7, 1.12, 53.72], [-13.74, -1.07, 53.13], [-10.87, -1.67, 52.7], [-1.02, 0.17, 52.79], [-0.86, 3.52, 52.66], [-2.12, 2.47, 52.24], [-12.77, 3.44, 51.75], [-11.43, -2.58, 51.37], [-11.59, 1.01, 51.29], [-0.26, 4.42, 51.34], [-10.3, 3.18, 50.96], [-1.35, 0.19, 50.33], [-11.71, -1.36, 50.16], [-2.77, 2.62, 49.53], [-12.8, 1.38, 49.15], [-1.48, 4.79, 49.19], [-1.63, 1.41, 49.12], [-0.29, 2.37, 48.74], [-10.86, 3.25, 48.2], [-12.2, 2.28, 47.82], [-12.05, -1.32, 47.74], [-2.23, 0.51, 47.78], [-13.34, 3.48, 47.4], [-1.15, 4.73, 46.78], [-11.91, 1.06, 46.6], [-13.82, -1.18, 45.99], [-10.83, -1.68, 45.6], [-1.02, 0.14, 45.64], [-0.87, 3.52, 45.57], [-2.2, 2.52, 45.25], [-12.67, 3.3, 44.71], [-11.42, -2.62, 44.29], [-11.53, 0.97, 44.21], [-0.33, 4.41, 44.22], [-10.18, 3.27, 43.82], [-1.12, 0.27, 43.18], [-11.82, -1.43, 43.09], [-2.66, 2.62, 42.5], [-12.78, 1.48, 42.23], [-1.4, 4.93, 42.09], [-1.59, 1.42, 41.94], [-0.31, 2.37, 41.28], [-10.74, 3.09, 40.97], [-12.11, 2.04, 40.75], [-12.03, -1.62, 40.72], [-2.39, 0.39, 40.86], [-13.26, 3.14, 40.19], [-11.9, 0.59, 39.84], [-8.32, -2.0, 57.15], [-9.56, 0.66, 56.9], [-5.9, 2.91, 56.04], [-8.48, 2.8, 56.19], [-8.54, -0.54, 56.27], [-7.14, 0.45, 55.95], [-3.86, 4.99, 55.59], [-5.13, 3.98, 54.98], [-4.96, 0.49, 54.84], [-9.31, -1.08, 54.81], [-6.24, 5.17, 54.44], [-8.32, 2.98, 53.84], [-4.65, 2.86, 53.72], [-6.69, 0.67, 53.13], [-3.82, 0.08, 52.7], [-8.07, -1.58, 52.79], [-7.91, 1.77, 52.66], [-9.16, 0.72, 52.24], [-5.73, 5.18, 51.75], [-4.38, -0.84, 51.37], [-4.54, 2.75, 51.29], [-7.3, 2.68, 51.34], [-3.25, 4.92, 50.96], [-8.4, -1.55, 50.33], [-4.67, 0.38, 50.16], [-9.81, 0.88, 49.53], [-5.75, 3.12, 49.15], [-8.52, 3.04, 49.19], [-8.68, -0.34, 49.12], [-7.33, 0.63, 48.74], [-3.82, 4.99, 48.2], [-5.15, 4.02, 47.82], [-5.0, 0.43, 47.74], [-9.28, -1.23, 47.78], [-6.29, 5.23, 47.4], [-8.19, 2.99, 46.78], [-4.86, 2.81, 46.6], [-6.78, 0.56, 45.99], [-3.78, 0.06, 45.6], [-8.07, -1.61, 45.64], [-7.91, 1.78, 45.57], [-9.24, 0.77, 45.25], [-5.62, 5.07, 44.69], [-4.37, -0.85, 44.28], [-4.49, 2.77, 44.18], [-7.37, 2.66, 44.21], [-3.12, 5.05, 43.84], [-8.18, -1.49, 43.17], [-4.76, 0.36, 43.08], [-9.72, 0.84, 42.49], [-5.76, 3.27, 42.17], [-8.48, 3.13, 42.09], [-8.64, -0.35, 41.92], [-7.37, 0.64, 41.29], [-3.65, 4.93, 41.09], [-5.0, 3.89, 40.75], [-4.95, 0.23, 40.71], [-9.44, -1.39, 40.84], [-6.07, 5.03, 40.1], [-4.68, 2.47, 39.84]], "largest_force_eV_per_A": 0.041}, "notes_on_the_results": {"warnings": ["In the slab of LaVO₄, the elements' potentials have shifted from the bulk's by amounts that differ by 0.37 eV, and their mean places its edges.", "LaVO₄'s bare levels, and so the dipole, are those of its partly filled plane, and may be far from a real surface's. So may the line-up, where the crystals hardly bond.", "In the joined cell, through much of the slab of LaVO₄, some distances between neighbours have changed by about 0.3 Å beyond any strain, so it may no longer have the structure that is named."]}, "run_times": ["structure search with the learned potential PET-MAD and D3 (232 atoms): 750 s on 16 vCPUs (AMD EPYC).", "r²SCAN+rVV10 potentials and edges of a bulk crystal in our DFT code, 2 runs (8 to 24 atoms): 7 to 20 s each on 16 vCPUs (AMD EPYC).", "HSE06 band edges of a bulk crystal in our DFT code (8 atoms): 10 s on 16 vCPUs (AMD EPYC).", "HSE06 band edges of a bulk crystal in our DFT code (24 atoms): 9 s on 60 vCPUs (AMD EPYC).", "r²SCAN+rVV10 relaxation of a slab in our DFT code (232 atoms): 1,204 s on 60 vCPUs (Intel Xeon).", "r²SCAN+rVV10 single point of a slab in our DFT code (232 atoms): 607 s on 60 vCPUs (Intel Xeon).", "r²SCAN+rVV10 relaxation of a slab in our DFT code, 2 runs (112 to 120 atoms): 174 to 288 s each on 16 vCPUs (Intel Xeon).", "r²SCAN+rVV10 single point of a slab in our DFT code, 2 runs (112 to 120 atoms): 116 to 196 s each on 16 vCPUs (Intel Xeon)."]}